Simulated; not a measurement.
{"formula": "MoZnGa2", "space_group": "I4/mmm", "property": "plasma frequency and Fermi velocity", "method": {"name": "r²SCAN", "program": "The DFT code and BoltzTraP2 26.3.1", "known_error": "In our tests on 28 metals, its plasma frequencies missed the measured ones by 13% in the median and were mostly too high, most of all in the magnets Fe and FeSn, at 1.7 and 2.6 times the measured."}, "notes": ["BoltzTraP2 interpolated the bands from 330 irreducible k-points. The sums over the Fermi surface are at 300 K, without spin–orbit coupling. The plasma frequency is Drude's, unscreened. All electrons are taken to have one mean free path λ, which isn't calculated. Correlations that make electrons heavier are left out."], "values": {"plasma_frequency_eV": 2.16, "rms_fermi_velocity_1e5_m_per_s": 5.53, "resistivity_times_mean_free_path_1e-16_ohm_m2": 58.8, "lowest_plasma_frequency_eV": 2.04, "highest_plasma_frequency_eV": 2.4, "resistivity_times_mean_free_path_along_best_axis_1e-16_ohm_m2": 53.6, "resistivity_times_mean_free_path_along_worst_axis_1e-16_ohm_m2": 61.8}, "structure": {"cell": {"a": 3.738, "c": 8.341}, "sites": [["Mo", "2a", 0, 0, 0], ["Zn", "2b", 0, 0, 0.5], ["Ga", "4d", 0, 0.5, 0.25]], "relaxed_in": "r²SCAN", "starting_structure": "a guess, made by putting other elements into another crystal's structure, and relaxing or resizing it with learned potentials"}, "ground_state": {"method": "r²SCAN", "program": "dft", "energy_above_hull_meV_per_atom": 2, "magnetic_order": "none"}, "notes_on_the_results": {"notes": ["The plasma frequency is 2.04 eV in the ab plane and 2.40 along c, with a root mean square of 2.16. On their own k-mesh, these sums have 0.085 states per eV and atom at the Fermi level.", "The resistivity times λ is 61.8 × 10⁻¹⁶ Ω m² in the ab plane and 53.6 along c, with a harmonic mean of 58.8."]}, "run_times": {"this_property": ["r²SCAN single point with band energies, 3 runs (4 atoms, 864 k-points): from 8 s (bands at 153 k-points) to 13 s (bands at 320 k-points) on 4 vCPUs (AMD EPYC), summing to 31 s.", "BoltzTraP2, band interpolation and Boltzmann transport, 2 runs (4 atoms, 4 bands): 5 s (153 irreducible k-points) and 5 s (330 irreducible k-points) on 4 vCPUs (Intel Xeon).", "Together these used 2.7 vCPU-minutes."]}}